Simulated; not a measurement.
{"formula": "Ni5Ga3", "space_group": "Pbam", "property": "Bader charges", "method": {"name": "r²SCAN, with Bader's analysis of the density", "program": "our DFT code", "known_error": "In our tests on over 100 crystals, our DFT code's and VASP's mean charges of an element differed by 0.01 e in the median, and by about 0.3 e at most, in perchlorates, where our DFT code's match a calculation with all the electrons."}, "notes": ["Sites are numbered by element in the order of the structure's list, and are given only where an element's atoms differ by 0.05 e or more.", "A Bader charge is not an oxidation state: in a salt it's usually smaller, and in an alloy it also counts how the atoms share the space.", "Our own script averages the atoms' charges, and gives any maximum of the density on a bond between two like atoms of a non-metal or metalloid to those atoms.", "Electrons between the atoms, as in an electride, count as an atom's unless the density has a maximum there."], "structure": {"cell": {"a": 4.998, "b": 9.887, "c": 3.722}, "sites": [["Ni", "2a", 0, 0, 0], ["Ni", "4g", 0.0631, 0.2546, 0], ["Ni", "4h", 0.2022, 0.6122, 0.5], ["Ga", "2c", 0, 0.5, 0], ["Ga", "4h", 0.1838, 0.8593, 0.5]], "relaxed_in": "r²SCAN", "starting_structure": "a guess, made by putting other elements into another crystal's structure, and relaxing or resizing it with learned potentials"}, "values": {"mean_charges_e": {"Ni": -0.22, "Ga": 0.37}, "charges_of_unlike_sites_e": {"Ni1": -0.22, "Ni2": -0.19, "Ni3": -0.25, "Ga1": 0.31, "Ga2": 0.4}, "mean_basin_volumes_Å3": {"Ni": 11.5, "Ga": 11.4}}, "ground_state": {"method": "r²SCAN", "program": "our DFT code", "energy_above_hull_meV_per_atom": 0, "magnetic_order": "none"}, "run_times": {"this_property": ["Our DFT code, r²SCAN single point with Bader charges (16 atoms, 504 k-points): 43 s on 16 vCPUs (Intel Xeon)."]}}